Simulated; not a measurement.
{"formula": "Sr2Mg12Sn7", "space_group": "P-6", "property": "orbital make-up of the electronic states", "method": {"name": "r²SCAN, with Löwdin's projections of the states", "program": "our DFT code", "known_error": "In our tests on 61 crystals, our DFT code and VASP agreed within 0.05 eV on a centre and 1 point on a share nine times in ten, but another choice of orbitals often changes a share by 10 to 60% of itself, and typically moves a centre by 0.1 eV, or by 0.3 for an early metal's d and 0.7 for a metal's p."}, "notes": ["Our DFT code projects the states on free atoms' orbitals, made orthogonal by Löwdin's method, and our own script averages over energy, so counts and shares are approximate.", "A shell's centre is the mean energy of the middle 80% of its filled states, over all its element's atoms, and its marks are the means around their 10% and 90% points. Its count includes its share of the bonds, so a formally empty shell has one too.", "Energies are from the Fermi level, and states are counted down to −17 eV. A shell may have gaps between its marks, so its centre is a mean and needn't be a level. Weight in a distant band can pull a mark far out, and the centre too.", "Densities of states are of both spins, and are converged to about 5%, except beside narrow peaks and in dips. Those at the Fermi level are averaged over about 0.1 eV, so beside a steep edge they take in its tail.", "The rest of the states lies in shells that aren't named, such as most elements' outer s, or in no orbital, as between the atoms. Most metals' empty p shells aren't projected on, so their neighbours' counts and shares take in part of that weight.", "The empty d shell of Sr is projected on for the shares, and not for the counts.", "The d shell of Sr is wide enough to take in part of the neighbours' states, so its weight at the Fermi level can be too high.", "These states are calculated without spin–orbit coupling, which would split Sn 5p."], "caution": "The crystal's structure or ground state is in some doubt; see the notes after the results.", "structure": {"cell": {"a": 11.646, "c": 4.554}, "sites": [["Sr", "1a", 0, 0, 0], ["Sr", "1d", "1/3", "2/3", 0.5], ["Mg", "3j", 0.0967, 0.3847, 0], ["Mg", "3j", 0.3878, 0.2139, 0], ["Mg", "3k", 0.0494, 0.7594, 0.5], ["Mg", "3k", 0.5386, 0.1155, 0.5], ["Sn", "1e", "2/3", "1/3", 0], ["Sn", "3j", 0.0811, 0.6241, 0], ["Sn", "3k", 0.2503, 0.0398, 0.5]], "relaxed_in": "r²SCAN", "starting_structure": "a guess, made by putting other elements into another crystal's structure, and relaxing or resizing it with learned potentials"}, "values": {"filled_shells": {"Sn 5s": {"electrons_per_atom": 1.7, "centre_eV": -7.62, "lower_mark_eV": -8.7, "upper_mark_eV": -4.0}, "Sn 5p": {"electrons_per_atom": 4.5, "centre_eV": -2.32, "lower_mark_eV": -4.4, "upper_mark_eV": -0.7}}, "states_at_the_fermi_level_per_eV_per_atom": 0.16, "mean_states_per_eV_per_atom_in_ranges_from_the_fermi_level": {"−1.5 to 0 eV": 0.38, "−0.3 to 0 eV": 0.19, "0 to 0.3 eV": 0.1, "0 to 1.5 eV": 0.32}, "shares_at_the_fermi_level_percent": {"Sn 5p": 54, "Sr 4d": 6, "Sn 5s": 2, "the rest": 39}, "states_at_the_fermi_level_per_eV_per_atom_of_its_element": {"Sr 4d": 0.099, "Sn 5s": 0.008, "Sn 5p": 0.26}}, "ground_state": {"method": "r²SCAN", "program": "our DFT code", "energy_above_hull_meV_per_atom": 4, "magnetic_order": "none"}, "notes_on_the_results": {"notes": ["Within 1.5 eV of the Fermi level the density of states, per eV and atom and averaged over about 0.1 eV, is highest (0.58) at −1.35 eV. Within 1.5 eV of the Fermi level it is lowest (0.079) at +0.25 eV.", "The remaining notes are on the crystal's structure and ground state.", "Learned potentials relaxed some other structures of this formula and put them higher, and DFT didn't calculate them, so one may still be lower."]}, "run_times": {"this_property": ["Our DFT code, r²SCAN single point with density of states, 2 runs (21 atoms, 128 k-points, 735-point k-mesh for the density of states): 48 to 86 s each on 16 vCPUs.", "Of these, the runs added for the analysis of the shells (methods run: r²SCAN) used 23 vCPU-minutes.", "Of these, the runs added for the analysis of the Fermi level (methods run: r²SCAN) used 13 vCPU-minutes.", "A calculation may also rest on runs that weren't added for it."]}}